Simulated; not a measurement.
{"property": "nucleation of a metal on a surface: a small cluster, flat against heaped", "metal": "Ru", "atoms": 3, "substrate": "bare GaN(10-10)", "series": ["Ru clusters on bare GaN(10-10), by the number of atoms", "Clusters of 3 atoms on bare GaN(10-10), by the metal", "Clusters of 3 Ru atoms, by the substrate"], "slab": "The slab was cut from the bulk crystal, with 4 bilayers and a bare, relaxed back. The lowest 2 are held. Its cell has 96 atoms.", "method": "Plane-wave PAW DFT, with a dipole correction, a 2×2 k-mesh and 0.03 eV of Gaussian smearing, from which the energies are extrapolated to none. r²SCAN+rVV10 (cutoff 510 eV) chose the structures. PBEsol (510 eV) and rev-vdW-DF2 (510 eV) relaxed those again wherever they give a value, with no wider search. All are on r²SCAN+rVV10's lattice. In the DFT code each final energy had a search for lower electronic states with collinear spins, which doesn't try every magnetic order. There is no spin–orbit, zero-point or thermal term, and no vibrations were calculated. The free atom is in each method's lowest state, which needn't be the real atom's.", "search": "The learned potentials PET-MAD-S v1.6.0 and PET-OMat-S v1.0.0 (with D3) and a third one relaxed 370 random, grown and altered starts, and any that split or came within 4.3 Å of its periodic image was dropped. r²SCAN+rVV10 at 450 eV on a 1×1 k-mesh shifted off Γ began to relax 15 of their low structures, and went on with 3, of which 2 had the full settings. A potential also chose some of the relaxations' steps, but every structure here ends on DFT's own forces (at most 0.06 eV/Å, or 0.08 in the other relaxed methods).", "definitions": "A cluster is heaped if an atom sits on top of others, or stands over 1.2 Å above one and clearly further from the slab, so an upright one counts. Any other is called flat, and can be tilted, puckered or even three-dimensional. Either may be a saddle. One under which a bond of the slab has parted counts apart, as reacted. Reactions, alloying and defects weren't searched for. But for their difference, the energies are of the lower of flat and heaped, and a positive binding is a gain.", "known_errors": "This method missed our own marks against measurements. In r²SCAN+rVV10, dimers' binding on metals had a median error of 47% (0.09 eV; always guessing the measured median gives 34%), too strong in 6 of 14, with the right sign in 10 of 11 changes over 0.1 eV. Lone atoms' binding, nearly all on metals, had a median error of 26% (0.53 eV; always guessing the measured median gives 15%), too strong in 21 of 26, with the right sign in 48 of 62 changes over 0.1 eV. Whether the flat cluster of six is the lower gave the observed wetting in 50 of 59 pairs, and wrongly said 'wets' in 9 and 'does not wet' in 0, while guessing that metals alone are wetted gets 50. No nitride, silica or passivated face was among these. A search of twice the effort from another seed, on 25 random pairs of this sort, ended over 0.1 eV lower for 8 of 129 structures and as much higher for 1 (by at most 1.2 eV, or 11% of that one's binding against free atoms). It found 6 forms that the first hadn't, and missed 3. With a denser mesh (and a metal one layer thicker) or a wider sheet, the binding per atom of 12 clusters of four against free atoms moved by at most 0.09 eV (2%). Heaped less flat moved by at most 0.11 eV (10% of its mean size), but for one case whose new search missed the lowest heap, by 2.0 eV.", "doubts": ["Some of these results are doubtful; see the notes after them."], "note": "Its flat form's atoms differ in height by 1.0 Å, so that form isn't a level layer.", "energies_eV": {"heaped less flat, for the whole cluster (positive if flat is lower)": {"r²SCAN+rVV10": 0.6, "PBEsol": 0.58, "rev-vdW-DF2": 0.59}, "binding per atom, against lone adatoms": {"r²SCAN+rVV10": 1.16, "PBEsol": 1.17, "rev-vdW-DF2": 1.15}, "binding of the last atom, against a lone adatom": {"r²SCAN+rVV10": 1.3, "PBEsol": 1.11, "rev-vdW-DF2": 0.97}, "energy per atom over the bulk metal": {"r²SCAN+rVV10": 2.52, "PBEsol": 2.94, "rev-vdW-DF2": 2.7}, "binding per atom, against free atoms": {"r²SCAN+rVV10": 4.15, "PBEsol": 4.83, "rev-vdW-DF2": 4.46}}, "agreement_on_the_sign": {"heaped less flat, for the whole cluster (positive if flat is lower)": "all 3 methods agree", "binding per atom, against lone adatoms": "all 3 methods agree"}, "structures_in_r²SCAN+rVV10": {"surface_cell_ang": [[10.85, 0.0], [-4.94, 9.09]], "flat": {"shape": "planar", "raised_atoms": 0, "distances_between_neighbours_ang": [2.3, 2.42, 2.42], "each_atom's_nearest_in_the_slab_ang": ["Ga 3.04, Ga 3.04", "N 2.11", "N 2.11"], "heights_over_the_clean_slab's_highest_atom_but_H_ang": [2.67, 1.66, 1.66], "largest_move_of_a_slab_atom_but_H_ang": 0.33, "bader_charge_e": 0.4, "atoms'_Hirshfeld_moments_muB": [2.7, 1.6, 1.6], "moment_of_the_cell_muB": 6.0, "highest_filled_and_lowest_empty_level_on_the_mesh_from_the_vacuum_eV": [-4.61, -3.62], "binding_within_the_cluster_lifted_off_and_frozen_eV": 6.55, "binding_of_that_frozen_cluster_to_the_slab_eV": 5.9, "distance_to_its_periodic_image_ang": 8.6, "atoms_from_its_middle_ang": ["Ru -0.60 1.09 0.67", "Ru -0.71 -1.10 -0.34", "Ru 1.31 0.00 -0.34"], "nearest_slab_atoms_ang": ["N -0.47 -2.44 -1.95", "N 2.30 -0.93 -1.95", "Ga 0.71 1.89 -1.96", "Ga -1.97 0.43 -1.96", "Ga 0.59 -1.09 -2.93", "N -0.32 0.59 -3.02", "Ga 3.44 0.41 -2.84", "Ga -2.22 -2.66 -2.84"]}, "heaped": {"shape": "planar", "raised_atoms": 1, "distances_between_neighbours_ang": [2.28, 2.41, 2.41], "each_atom's_nearest_in_the_slab_ang": ["N 2.09", "N 2.09", "Ga 4.09"], "heights_over_the_clean_slab's_highest_atom_but_H_ang": [1.94, 1.94, 3.75], "largest_move_of_a_slab_atom_but_H_ang": 0.28, "bader_charge_e": 0.32, "atoms'_Hirshfeld_moments_muB": [1.5, 1.5, 2.9], "moment_of_the_cell_muB": 6.0, "highest_filled_and_lowest_empty_level_on_the_mesh_from_the_vacuum_eV": [-4.83, -3.57], "binding_within_the_cluster_lifted_off_and_frozen_eV": 6.54, "binding_of_that_frozen_cluster_to_the_slab_eV": 5.3, "distance_to_its_periodic_image_ang": 8.9, "atoms_from_its_middle_ang": ["Ru 0.83 0.87 -0.60", "Ru -1.18 -0.22 -0.60", "Ru 0.35 -0.65 1.21"], "nearest_slab_atoms_ang": ["N 0.95 1.58 -2.57", "N -1.84 0.07 -2.57", "Ga -0.87 -1.65 -2.57", "Ga 1.86 -0.17 -2.57", "Ga -0.74 1.36 -3.43"]}}, "lone_adatom": {"binding_against_the_free_atom_eV": {"r²SCAN+rVV10": 2.98, "PBEsol": 3.66, "rev-vdW-DF2": 3.31}, "in_r²SCAN+rVV10": {"each_atom's_nearest_in_the_slab_ang": ["N 2.16, N 2.17"], "heights_over_the_clean_slab's_highest_atom_but_H_ang": [1.44], "largest_move_of_a_slab_atom_but_H_ang": 0.27, "bader_charge_e": 0.31, "atoms'_Hirshfeld_moments_muB": [2.1], "moment_of_the_cell_muB": 2.0, "highest_filled_and_lowest_empty_level_on_the_mesh_from_the_vacuum_eV": [-4.54, -3.85]}}, "free_atom's_unpaired_electrons": {"r²SCAN+rVV10": 4.0, "PBEsol": 4.0, "rev-vdW-DF2": 4.0, "HSE06+D3(BJ)": 4.0}, "bulk_metal_cohesive_energy_eV": {"r²SCAN+rVV10": 6.67, "PBEsol": 7.77, "rev-vdW-DF2": 7.16}, "clean_slab_in_r²SCAN+rVV10": {"band_edges_from_the_vacuum_on_a_2x2_mesh_through_Gamma_eV": [-5.87, -3.91]}, "other_runs": "Those of the lone adatom, the clean slab and the other references are in this pair's record of two atoms, and each smaller cluster's in its own.", "notes_on_the_results": {"doubts": ["The lone adatom is only metastable. A separate search found one that stretches or opens a bond of the surface, and is more strongly bound by 0.11 eV in r²SCAN+rVV10 (4% of its binding)."]}, "run_times": ["relaxations with a learned potential, and not DFT, 4 runs (99 atoms): 1 to 15 s each on one shared H100.", "search for a cluster's structures on the learned potential PET-MAD-S v1.6.0 (99 atoms): 658 s on 8 vCPUs (AMD EPYC).", "search for a cluster's structures on the learned potential PET-OMat-S v1.0.0 (99 atoms): 510 s on 8 vCPUs (AMD EPYC).", "r²SCAN+rVV10 points of a first look at a cluster, in the DFT code, 9 runs (99 atoms): 186 to 1,165 s each on 8 vCPUs (AMD EPYC, Intel Xeon).", "r²SCAN+rVV10 points of a first look at a cluster (first steps chosen on PET-MAD-S v1.6.0, corrected to them), in the DFT code, 4 runs (99 atoms): 426 to 1,096 s each on 8 vCPUs (AMD EPYC, Intel Xeon).", "r²SCAN+rVV10 points of a first look at a cluster (first steps chosen on PET-OMat-S v1.0.0, corrected to them), in the DFT code, 2 runs (99 atoms): 314 to 895 s each on 8 vCPUs (AMD EPYC, Intel Xeon).", "r²SCAN+rVV10 points that relax a cluster, in the DFT code, 3 runs (99 atoms): 18 to 38 s each on one H100.", "r²SCAN+rVV10 points that relax a cluster, with the search for lower states, in the DFT code, 2 runs (99 atoms): 32 to 37 s each on one H100.", "PBEsol points that relax a cluster, with the search for lower states, in the DFT code, 2 runs (99 atoms): 25 to 28 s each on one H100.", "rev-vdW-DF2 points that relax a cluster, with the search for lower states, in the DFT code, 2 runs (99 atoms): 33 to 34 s each on one H100.", "r²SCAN+rVV10 single points of a cluster lifted off its slab, with the search for lower states, in the DFT code, 2 runs (3 atoms): 14 s each on one H100."]}